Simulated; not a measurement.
{"material": "I-42d CuGaS₂(110) on C2/m AlNbO₄(110)", "family": "junctions of semiconductors and insulators", "design": {"substrate": "AlNbO4", "film": "CuGaS2", "fit": 1}, "method": "One abrupt interface between two stoichiometric slabs in vacuum, at 0 K, with the film strained to the substrate. Indices are on the axes of each space group's standard setting. Each crystal was relaxed beforehand in r²SCAN+rVV10 in VASP. The learned potential PET-MAD ranked its faces and endings, and with D3 chose the arrangement, and but for magnetic metals and some other magnets set the film's thinning and inner displacements and each slab's far face, which DFT holds as they are. r²SCAN+rVV10 in our DFT code (PAW, 480 eV, dipole correction) relaxed up to 6 Å on each side of the interface, and the same atoms of each slab alone, for up to three pairs of endings. The values are those of the pair with the highest work of separation less the cost of its two cuts, which is the potential's less what the bare slabs gain in DFT. Band edges are those of the unstrained bulk crystals in HSE06, plus any spin–orbit shift from r²SCAN in VASP, lined up by the atoms' potentials in each slab's middle, and followed to the interface along any field there.", "check_against_measurements": {"summary": "The valence offsets were compared with published measurements on 103 pairs, whatever face was measured, and the conduction offsets on 40, many of them derived from measured gaps. They were 0.91 and 0.93 eV off (root mean square). Half of the valence offsets were within 0.38 eV, but 19 missed by over 1 eV, and the worst by 3.9 eV. Sorted afterwards, those with a face that is said to be made neutral by a partly filled plane, or with a warning of a field, did no better than predicting no change, and those with a gap of over 6 eV were about 1.2 eV off. The work and the dipole are unchecked. About a fifth of the library was added after this comparison: most of its magnets, ordered alloys and semimetals, every crystal of over 24 atoms, and those with Pr, Nd or a noble gas.", "properties": {"valence offset": {"bar": "missed, with a mean error in a change of 0.92 eV, against a bar of 0.35 and 1.76 for predicting no change", "least_change_taken_as_resolved": "0.95 eV"}, "conduction offset": {"bar": "missed, with a mean error in a change of 0.70 eV, against a bar of 0.35 and 1.42 for predicting no change", "least_change_taken_as_resolved": "0.95 eV"}}}, "known_limit": "Our DFT code often warns that a k-mesh, which is shifted off Γ, lacks the crystal's symmetry. For 107 bulk crystals with that warning, the HSE06 gaps were within 0.1 eV of VASP's. Its effect on the slabs is untested.", "warnings": ["Nothing tests how far the two crystals would react in time, or whether this interface could be grown. Other faces, endings or oxygen contents can give very different values."], "substrate": {"formula": "AlNbO4", "space_group": "C2/m", "lattice_lengths_A": [12.107, 3.755, 6.469], "face": "(110)", "cells_in_the_ending": 1, "outer_planes_before_relaxing": "O, AlO at 0.4 Å, NbO₂ at 0.9 Å, NbO₂ at 1.6 Å", "on_the_relaxed_bare_face": "each element's outermost atom lies at a depth of 0.0 Å for O, 0.6 Å for Al and 0.9 Å for Nb", "hse06_gap_eV": 5.12, "r2scan_rvv10_gap_without_spin_orbit_coupling_eV": 4.04, "spin_orbit_coupling_included": true, "bare_ionisation_energy_eV": 8.38, "bare_electron_affinity_eV": 3.27}, "film": {"formula": "CuGaS2", "space_group": "I-42d", "lattice_lengths_A": [5.306, 5.306, 10.462], "face": "(110)", "cells_in_the_ending": 1, "outer_planes_before_relaxing": "CuGaS₂, CuGaS₂ at 1.9 Å", "on_the_relaxed_bare_face": "each element's outermost atom lies at a depth of 0.0 Å for S, 0.8 Å for Cu and 0.8 Å for Ga", "note": "The lattice lengths are the unstrained crystal's, and the bare levels the strained film's.", "hse06_gap_eV": 2.18, "r2scan_rvv10_gap_without_spin_orbit_coupling_eV": 1.28, "spin_orbit_coupling_included": true, "bare_ionisation_energy_eV": 6.02, "bare_electron_affinity_eV": 3.84}, "fit": "1 cell of CuGaS₂(110) on 1 of AlNbO₄(110), with [1-1-1] along [1-10], in 39.2 Å² and 120 atoms; the film is strained by +1.9% and −1.9% in the plane and +0.5% along its normal", "values": {"valence_offset_eV": 2.91, "conduction_offset_eV": -0.02, "work_of_separation_J_per_m2": 0.85, "shortest_distance_across_A": 1.9, "interface_dipole_eV": 0.55, "alignment": "between types I and II, as the two conduction edges are nearly level"}, "standard_errors": {}, "definitions": {"valence_offset_eV": "The film's valence edge less the substrate's.", "conduction_offset_eV": "The film's conduction edge less the substrate's.", "work_of_separation_J_per_m2": "The energy to part the interface into two relaxed slabs, with the film still strained.", "shortest_distance_across_A": "The shortest distance between an atom of the substrate and one of the film.", "interface_dipole_eV": "How far joining raises the film's levels against the substrate's, from where a common vacuum level puts them."}, "search": ["the learned potential PET-MAD, with D3's dispersion, relaxed 32 placings, and has a work of separation of 0.91 J/m² for this one", "AlNbO₄ ends, before relaxing and in one cell of its face, in O, AlO at 0.4 Å, NbO₂ at 0.9 Å, NbO₂ at 1.6 Å", "CuGaS₂ ends, before relaxing and in one cell of its face, in CuGaS₂, CuGaS₂ at 1.9 Å"], "other_endings": [], "bonding": "shortest distance across 1.90 Å (Ga–O, the film's atom first); contacts within 1.17 times their covalent radii and 0.7 Å of both atoms' shortest: Ga–O 2.6 per nm² at 1.90 Å, S–Nb 2.6 per nm² at 2.70 Å, Cu–Nb 2.6 per nm² at 3.15 Å", "structure": {"cell_A": [[6.338, 0.0, 0.0], [1.892, 6.187, 0.0], [0.0, 0.0, 57.6]], "symbols": "O O Al O Nb O O Nb O Al O O O O Al O Nb O O Nb O Al O O O O Al O Nb O O Nb O Al O O O O Al O Nb O O Nb O Al O O O O Al O Nb O O Nb O Al O O O O Al O Nb O O Nb O Al O O S Cu Ga S S Cu Ga S S Cu Ga S S Cu Ga S S Cu Ga S S Cu Ga S S Cu Ga S S Cu Ga S S Cu Ga S S Cu Ga S S Cu Ga S S Cu Ga S", "substrate_atoms": 72, "positions_from_the_learned_potential_A": [[3.99, 6.16, 7.22], [3.84, 2.09, 7.57], [3.8, 0.16, 7.86], [5.89, 4.48, 7.69], [5.62, 2.74, 8.14], [5.61, 0.46, 7.98], [1.05, 2.18, 8.59], [2.88, 6.1, 8.67], [2.7, 4.31, 8.93], [2.75, 2.52, 9.16], [3.0, 0.59, 9.46], [4.81, 2.82, 9.79], [0.85, 0.34, 10.72], [2.63, 2.53, 11.07], [2.7, 0.57, 11.32], [4.78, 4.95, 11.57], [4.64, 3.18, 11.71], [4.46, 0.88, 11.85], [6.32, 2.6, 12.23], [6.16, 0.3, 12.4], [1.58, 4.71, 12.53], [1.72, 2.89, 12.75], [1.84, 0.94, 12.97], [3.57, 3.11, 13.3], [6.1, 0.69, 14.32], [1.5, 2.86, 14.65], [1.61, 0.91, 14.87], [3.65, 5.29, 15.09], [3.52, 3.5, 15.22], [3.36, 1.21, 15.39], [5.21, 2.94, 15.8], [5.05, 0.64, 15.97], [6.8, 5.05, 16.1], [6.95, 3.23, 16.32], [0.72, 1.28, 16.54], [2.46, 3.45, 16.87], [4.99, 1.03, 17.89], [6.73, 3.2, 18.22], [0.5, 1.25, 18.44], [2.54, 5.63, 18.66], [2.41, 3.84, 18.79], [2.25, 1.55, 18.96], [4.09, 3.28, 19.37], [3.93, 0.98, 19.54], [5.69, 5.39, 19.67], [5.84, 3.57, 19.89], [5.95, 1.62, 20.11], [1.35, 3.79, 20.44], [3.88, 1.37, 21.46], [5.62, 3.54, 21.79], [5.73, 1.59, 22.02], [7.77, 5.97, 22.23], [1.29, 4.18, 22.36], [1.12, 1.89, 22.52], [2.98, 3.61, 22.94], [2.8, 1.32, 23.1], [4.57, 5.72, 23.18], [4.72, 3.92, 23.41], [4.82, 1.97, 23.71], [6.59, 4.14, 24.03], [2.61, 1.65, 25.02], [4.52, 3.95, 25.29], [4.67, 1.95, 25.59], [4.69, 0.15, 25.84], [6.5, 4.55, 25.94], [6.41, 2.25, 26.18], [1.9, 4.11, 26.44], [1.81, 1.73, 26.77], [3.53, 6.13, 27.13], [3.66, 4.28, 26.86], [3.66, 2.42, 27.11], [5.38, 4.31, 27.6], [0.96, 0.06, 50.07], [5.35, 1.11, 49.56], [3.3, 4.09, 49.54], [5.05, 3.14, 50.38], [4.03, 0.0, 48.14], [5.81, 3.84, 48.35], [1.92, 0.89, 48.19], [1.75, 3.17, 48.17], [4.99, 3.12, 46.3], [2.85, 3.96, 46.31], [5.08, 0.82, 46.29], [0.89, 0.07, 46.29], [1.82, 3.14, 44.41], [1.89, 0.85, 44.4], [6.01, 3.93, 44.41], [4.04, 0.04, 44.41], [0.87, 0.04, 42.52], [5.06, 0.85, 42.53], [2.84, 3.93, 42.52], [4.99, 3.14, 42.52], [4.05, 0.05, 40.64], [6.01, 3.95, 40.63], [1.9, 0.84, 40.64], [1.82, 3.14, 40.64], [4.99, 3.14, 38.75], [2.84, 3.95, 38.76], [5.07, 0.84, 38.75], [0.88, 0.05, 38.75], [1.82, 3.14, 36.87], [1.89, 0.85, 36.86], [6.01, 3.93, 36.87], [4.04, 0.04, 36.87], [0.87, 0.04, 34.98], [5.06, 0.85, 34.99], [2.84, 3.93, 34.98], [4.99, 3.14, 34.98], [4.08, 0.09, 33.12], [5.99, 3.98, 33.07], [1.92, 0.81, 33.1], [1.79, 3.11, 33.1], [4.96, 3.24, 31.17], [2.75, 3.76, 31.11], [5.14, 0.94, 31.26], [2.75, 6.12, 31.29], [1.69, 3.04, 29.18], [2.18, 0.98, 29.84], [6.06, 4.13, 29.34], [4.21, 0.22, 29.39]], "relaxed_positions_A": [[3.99, 6.16, 7.22], [3.84, 2.09, 7.57], [3.8, 0.16, 7.86], [5.89, 4.48, 7.69], [5.62, 2.74, 8.14], [5.61, 0.46, 7.98], [1.05, 2.18, 8.59], [2.88, 6.1, 8.67], [2.7, 4.31, 8.93], [2.75, 2.52, 9.16], [3.0, 0.59, 9.46], [4.81, 2.82, 9.79], [0.85, 0.34, 10.72], [2.63, 2.53, 11.07], [2.7, 0.57, 11.32], [4.78, 4.95, 11.57], [4.64, 3.18, 11.71], [4.46, 0.88, 11.85], [6.32, 2.6, 12.23], [6.16, 0.3, 12.4], [1.58, 4.71, 12.53], [1.72, 2.89, 12.75], [1.84, 0.94, 12.97], [3.57, 3.11, 13.3], [6.1, 0.69, 14.32], [1.5, 2.86, 14.65], [1.61, 0.91, 14.87], [3.65, 5.29, 15.09], [3.52, 3.5, 15.22], [3.36, 1.21, 15.39], [5.21, 2.94, 15.8], [5.05, 0.64, 15.97], [6.8, 5.05, 16.1], [6.95, 3.23, 16.32], [0.72, 1.28, 16.54], [2.46, 3.45, 16.87], [4.99, 1.03, 17.89], [6.73, 3.2, 18.22], [0.5, 1.25, 18.44], [2.54, 5.63, 18.66], [2.41, 3.84, 18.79], [2.25, 1.55, 18.96], [4.09, 3.28, 19.37], [3.93, 0.98, 19.54], [5.69, 5.39, 19.67], [5.84, 3.57, 19.89], [5.95, 1.62, 20.11], [1.35, 3.79, 20.44], [3.88, 1.37, 21.46], [5.62, 3.54, 21.79], [5.73, 1.59, 22.02], [7.77, 5.97, 22.23], [1.29, 4.18, 22.36], [1.13, 1.89, 22.52], [2.98, 3.61, 22.93], [2.8, 1.33, 23.12], [4.57, 5.73, 23.18], [4.73, 3.93, 23.42], [4.82, 1.96, 23.71], [6.59, 4.14, 24.02], [2.63, 1.65, 25.03], [4.52, 3.95, 25.29], [4.66, 1.94, 25.59], [4.69, 0.14, 25.83], [6.5, 4.53, 25.95], [6.42, 2.25, 26.17], [1.91, 4.1, 26.42], [1.81, 1.74, 26.79], [3.53, 6.13, 27.12], [3.67, 4.28, 26.87], [3.67, 2.41, 27.11], [5.39, 4.31, 27.6], [0.98, 0.05, 50.07], [5.37, 1.1, 49.56], [3.32, 4.08, 49.55], [5.07, 3.13, 50.39], [4.05, -0.01, 48.15], [5.82, 3.83, 48.35], [1.94, 0.88, 48.2], [1.77, 3.17, 48.18], [5.01, 3.11, 46.31], [2.86, 3.95, 46.31], [5.09, 0.81, 46.29], [0.91, 0.06, 46.29], [1.84, 3.14, 44.42], [1.91, 0.84, 44.41], [6.03, 3.92, 44.42], [4.06, 0.03, 44.41], [0.89, 0.03, 42.53], [5.08, 0.84, 42.54], [2.86, 3.92, 42.52], [5.01, 3.14, 42.53], [4.07, 0.04, 40.65], [6.03, 3.94, 40.64], [1.92, 0.83, 40.65], [1.84, 3.13, 40.64], [5.01, 3.13, 38.76], [2.86, 3.94, 38.76], [5.09, 0.83, 38.75], [0.9, 0.04, 38.76], [1.84, 3.14, 36.88], [1.91, 0.84, 36.87], [6.03, 3.92, 36.88], [4.06, 0.03, 36.87], [0.89, 0.03, 34.99], [5.08, 0.84, 34.99], [2.86, 3.92, 34.98], [5.01, 3.14, 34.99], [4.1, 0.08, 33.12], [6.02, 3.97, 33.09], [1.94, 0.8, 33.13], [1.82, 3.1, 33.09], [4.99, 3.23, 31.17], [2.78, 3.78, 31.1], [5.15, 0.94, 31.27], [2.77, 6.12, 31.29], [1.71, 3.03, 29.16], [2.17, 0.97, 29.83], [6.08, 4.15, 29.36], [4.24, 0.23, 29.37]], "largest_force_eV_per_A": 0.027}, "run_times": ["structure search with the learned potential PET-MAD and D3 (120 atoms): 421 s on 16 vCPUs (AMD EPYC).", "r²SCAN+rVV10 potentials and edges of a bulk crystal in our DFT code, 2 runs (8 to 12 atoms): 6 to 7 s each on 16 vCPUs (AMD EPYC).", "HSE06 band edges of a bulk crystal in our DFT code, 2 runs (8 to 12 atoms): 10 to 11 s each on 16 vCPUs (AMD EPYC).", "r²SCAN+rVV10 relaxation of a slab in our DFT code, 3 runs (48 to 120 atoms): 40 to 448 s each on 16 vCPUs (AMD EPYC).", "r²SCAN+rVV10 single point of a slab in our DFT code, 3 runs (48 to 120 atoms): 21 to 340 s each on 16 vCPUs (AMD EPYC, Intel Xeon)."]}